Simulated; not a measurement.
{"formula": "Y4CuSn8", "space_group": "Pmm2", "property": "orbital make-up of the electronic states", "method": {"name": "r²SCAN, with Löwdin's projections of the states", "program": "our DFT code", "known_error": "In our tests on 61 crystals, our DFT code and VASP agreed within 0.05 eV on a centre and 1 point on a share nine times in ten, but another choice of orbitals often changes a share by 10 to 60% of itself, and typically moves a centre by 0.1 eV, or by 0.3 for an early metal's d and 0.7 for a metal's p."}, "notes": ["Our DFT code projects the states on free atoms' orbitals, made orthogonal by Löwdin's method, and our own script averages over energy, so counts and shares are approximate.", "A shell's centre is the mean energy of the middle 80% of its filled states, over all its element's atoms, and its marks are the means around their 10% and 90% points. Its count includes its share of the bonds, so a formally empty shell has one too.", "Energies are from the Fermi level, and states are counted down to −12 eV, or −17 for Y 4d, Sn 5s and Sn 5p. A shell may have gaps between its marks, so its centre is a mean and needn't be a level. Weight in a distant band can pull a mark far out, and the centre too.", "Densities of states are of both spins, and are converged to about 5%, except beside narrow peaks and in dips. Those at the Fermi level are averaged over about 0.1 eV, so beside a steep edge they take in its tail.", "The rest of the states lies in shells that aren't named, such as most elements' outer s, or in no orbital, as between the atoms. Most metals' empty p shells aren't projected on, so their neighbours' counts and shares take in part of that weight.", "The d shell of Y is wide enough to take in part of the neighbours' states, so its weight in the filled states and at the Fermi level can be too high.", "These states are calculated without spin–orbit coupling, which would split Sn 5p."], "values": {"filled_shells": {"Y 4d": {"electrons_per_atom": 2.2, "centre_eV": -2.13, "lower_mark_eV": -6.9, "upper_mark_eV": -0.4}, "Cu 3d": {"electrons_per_atom": 9.7, "centre_eV": -3.68, "lower_mark_eV": -4.4, "upper_mark_eV": -2.6}, "Sn 5s": {"electrons_per_atom": 1.4, "centre_eV": -7.36, "lower_mark_eV": -9.8, "upper_mark_eV": -3.0}, "Sn 5p": {"electrons_per_atom": 2.8, "centre_eV": -2.75, "lower_mark_eV": -6.9, "upper_mark_eV": -0.8}}, "states_at_the_fermi_level_per_eV_per_atom": 0.36, "mean_states_per_eV_per_atom_in_ranges_from_the_fermi_level": {"−1.5 to 0 eV": 0.56, "−0.3 to 0 eV": 0.4, "0 to 0.3 eV": 0.33, "0 to 1.5 eV": 0.35}, "shares_at_the_fermi_level_percent": {"Sn 5p": 44, "Y 4d": 43, "Sn 5s": 7, "Cu 3d": 3, "the rest": 4}, "states_at_the_fermi_level_per_eV_per_atom_of_its_element": {"Y 4d": 0.5, "Cu 3d": 0.13, "Sn 5s": 0.041, "Sn 5p": 0.26}}, "structure": {"cell": {"a": 4.326, "b": 4.385, "c": 17.347}, "sites": [["Y", "1a", 0, 0, 0], ["Y", "1b", 0, 0.5, 0.4866], ["Y", "1c", 0.5, 0, 0.1993], ["Y", "1d", 0.5, 0.5, 0.7007], ["Cu", "1a", 0, 0, 0.773], ["Sn", "1a", 0, 0, 0.3454], ["Sn", "1a", 0, 0, 0.6306], ["Sn", "1b", 0, 0.5, 0.1608], ["Sn", "1b", 0, 0.5, 0.8569], ["Sn", "1c", 0.5, 0, 0.5201], ["Sn", "1c", 0.5, 0, 0.859], ["Sn", "1d", 0.5, 0.5, 0.0466], ["Sn", "1d", 0.5, 0.5, 0.3394]], "relaxed_in": "r²SCAN", "starting_structure": "a guess, made by putting other elements into another crystal's structure, and relaxing or resizing it with learned potentials"}, "ground_state": {"method": "r²SCAN", "program": "our DFT code", "energy_above_hull_meV_per_atom": 24, "magnetic_order": "none"}, "notes_on_the_results": {"notes": ["Within 1.5 eV of the Fermi level the density of states, per eV and atom and averaged over about 0.1 eV, is highest (0.71) at −1.20 eV. Within 1.5 eV of the Fermi level it is lowest (0.24) at +0.50 eV."]}, "run_times": {"this_property": ["Our DFT code, r²SCAN single point with density of states (13 atoms, 192 k-points, 900-point k-mesh for the density of states): 87 s on 16 vCPUs (AMD EPYC)."]}}